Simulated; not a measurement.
{"material": "P4/mmm TiAlN₂(001) [rock salt (100)] on I4/m Ba₂CaWO₆(001)", "family": "metals on semiconductors and insulators", "design": {"substrate": "Ba2CaWO6", "film": "TiAlN2", "fit": 1}, "method": "One abrupt interface between two stoichiometric slabs in vacuum, at 0 K, with the film strained to the substrate. Indices are on the axes of each space group's standard setting. Each crystal was relaxed beforehand in r²SCAN+rVV10 in VASP. The learned potential PET-MAD ranked its faces and endings, and with D3 chose the arrangement, and but for magnetic metals and some other magnets set the film's thinning and inner displacements and each slab's far face, which DFT holds as they are. r²SCAN+rVV10 in our DFT code (PAW, 480 eV, dipole correction) relaxed up to 6 Å on each side of the interface, and the same atoms of each slab alone, for up to three pairs of endings. The values are those of the pair with the highest work of separation less the cost of its two cuts, which is the potential's less what the bare slabs gain in DFT. Band edges are those of the unstrained bulk crystals in HSE06, plus any spin–orbit shift from r²SCAN in VASP, lined up by the atoms' potentials in each slab's middle, and followed to the interface along any field there.", "check_against_measurements": {"summary": "The barriers were compared with published measurements on 249 pairs, whatever face was measured and with a pair's two barriers related by its measured gap, and were 0.45 eV off for electrons and 0.53 for holes (root mean square), with the largest misses on wide gaps. Their differences between two substrates under one metal beat predicting none, though for electrons only narrowly without the gaps of over 5 eV, but those between two metals on one substrate didn't: they were 0.44 eV off against 0.38, though 70% of those measured at 0.2 eV or more had the right sign. The works were compared with those of 62 pairs, mostly from liquid drops on ceramics or glass and then raised by 28% (the median by which the solid metals' calculated surface energies exceed their liquids' measured surface tensions), and were 0.76 J/m² too high on average, most of all on nitrides, SiC and diamond, and their differences were worse than predicting none (1.04 against 0.54 J/m²). The dipole is unchecked. Where two metals' barriers were calculated to differ by 0.65 eV or more, the measured difference was typically a third of that, so a ranking of metals is the calculation's, and may not hold in real contacts. The 25 electron barriers that were calculated at 0.6 eV or less, with 1.5 eV or more for holes, were 0.5 eV too low on average. About a fifth of the library was added after this comparison: most of its magnets, ordered alloys and semimetals, every crystal of over 24 atoms, and those with Pr, Nd or a noble gas. Eleven electron barriers with those metals, seven of them Cr's, were then 0.77 eV off, or 0.43 without Cr on BN, which was 2.2 eV too low. Three more were stopped unfinished.", "properties": {"electron barrier": {"bar": "missed, with an error in a change of substrate of 0.63 eV, against a bar of 0.40 and 1.31 for predicting no change", "least_change_taken_as_resolved": "0.65 eV"}, "hole barrier": {"bar": "missed, with an error in a change of substrate of 0.80 eV, against a bar of 0.40 and 1.71 for predicting no change", "least_change_taken_as_resolved": "0.8 eV"}}, "failed": {"a barrier's change between two metals on one substrate": "an error of 0.44 eV, against a bar of 0.40 and 0.38 for predicting no change", "work of separation": "an error in a change of 1.04 J/m², against a bar of 0.45 and 0.54 for predicting no change"}}, "known_limit": "Against measurements of liquid metals on crystals with a gap, this method's works of separation did worse than predicting no change. They are those of ideal, clean faces, and can be many times the measured ones, above all on diamond, SiC and nitrides. Our DFT code often warns that a k-mesh, which is shifted off Γ, lacks the crystal's symmetry. For 107 bulk crystals with that warning, the HSE06 gaps were within 0.1 eV of VASP's. Its effect on the slabs is untested.", "warnings": ["Under this face, TiAlN₂'s ordered cell has planes with unlike shares of Al and Ti, where a random alloy's are alike. So its bare levels and the values belong to this ordering and ending, and needn't be the alloy's.", "TiAlN₂ is a small ordered cell, which stands for a crystal whose mixed atoms are usually disordered.", "Nothing tests how far the two crystals would react in time, or whether this interface could be grown. Other faces, endings or oxygen contents can give very different values."], "substrate": {"formula": "Ba2CaWO6", "space_group": "I4/m", "lattice_lengths_A": [5.925, 5.925, 8.382], "face": "(001)", "cells_in_the_ending": 1, "outer_planes_before_relaxing": "CaWO₄, Ba₂O at 2.0 Å, O at 2.3 Å", "on_the_relaxed_bare_face": "each element's outermost atom lies at a depth of 0.0 Å for Ca, 0.2 Å for O, 0.4 Å for W and 2.2 Å for Ba", "hse06_gap_eV": 4.25, "r2scan_rvv10_gap_without_spin_orbit_coupling_eV": 3.27, "spin_orbit_coupling_included": true, "bare_ionisation_energy_eV": 6.33, "bare_electron_affinity_eV": 2.09}, "film": {"formula": "TiAlN2", "space_group": "P4/mmm", "lattice_lengths_A": [2.923, 2.923, 4.207], "face": "(001)", "cells_in_the_ending": 1, "outer_planes_before_relaxing": "TiN, AlN at 2.1 Å", "on_the_relaxed_bare_face": "each element's outermost atom lies at a depth of 0.0 Å for N, 0.0 Å for Ti and 2.1 Å for Al", "note": "The lattice lengths are the unstrained crystal's, and the bare levels the strained film's.", "bare_work_function_eV": 1.71}, "fit": "4 cells of TiAlN₂(001) on 1 of Ba₂CaWO₆(001), with [010] along [100], in 35.1 Å² and 98 atoms; the film is strained by +1.3% and +1.3% in the plane and −0.6% along its normal", "values": {"electron_barrier_eV": 1.47, "hole_barrier_eV": 2.78, "work_of_separation_J_per_m2": 3.17, "shortest_distance_across_A": 1.97, "interface_dipole_eV": -1.84}, "standard_errors": {"work_of_separation_J_per_m2": 0.28, "electron_barrier_eV": 0.66, "hole_barrier_eV": 0.66, "interface_dipole_eV": 1.15, "shortest_distance_across_A": 0.03}, "definitions": {"electron_barrier_eV": "The substrate's conduction edge less the Fermi level.", "hole_barrier_eV": "The Fermi level less the substrate's valence edge.", "work_of_separation_J_per_m2": "The energy to part the interface into two relaxed slabs, with the film still strained.", "shortest_distance_across_A": "The shortest distance between an atom of the substrate and one of the film.", "interface_dipole_eV": "How far joining raises the film's levels against the substrate's, from where a common vacuum level puts them.", "standard_errors": "Rough allowances for tied endings, a field in a slab, charge in r²SCAN's bands or a semimetal's gap on the k-mesh. They aren't statistical, and leave out the method's own error."}, "search": ["the learned potential PET-MAD, with D3's dispersion, relaxed 32 placings of 4 pairs of endings, and has a work of separation of 2.82 J/m² for this one", "Ba₂CaWO₆ ends, before relaxing and in one cell of its face, in CaWO₄, Ba₂O at 2.0 Å, O at 2.3 Å", "TiAlN₂ ends, before relaxing and in one cell of its face, in TiN, AlN at 2.1 Å", "TiAlN₂'s indices are on its ordered cell's axes, and its (001) is the (100) face of its parent rock salt"], "other_endings": ["in the same DFT with TiAlN₂ ending in AlN, TiN at 2.1 Å, which ranks 0.55 J/m² behind: electron barrier 0.14 eV, hole barrier 4.10 eV, dipole +0.46 eV and work of separation 2.62 J/m², with a bare work function of 2.69 eV for TiAlN₂ and Al–O nearest across (its joined cell's furthest atom, of O, moved 0.18 Å; less sure, for charge in r²SCAN's own bands)", "in the same DFT with Ba₂CaWO₆ ending in Ba₂O, O at 0.3 Å, CaWO₄ at 2.3 Å and TiAlN₂ ending in AlN, TiN at 2.1 Å, which ranks 1.63 J/m² behind: electron barrier 0.12 eV, hole barrier 4.13 eV, dipole +1.55 eV and work of separation 1.55 J/m², with a bare ionisation energy of 5.27 eV for Ba₂CaWO₆, a bare work function of 2.69 eV for TiAlN₂ and Al–O nearest across (its joined cell's furthest atom, of Al, moved 0.55 Å; less sure, for charge in r²SCAN's own bands)", "another pair of endings ties with the first, in this ranking or in the potential's alone, so its values could have come first"], "bonding": "shortest distance across 1.97 Å (Ti–O, the film's atom first); contacts within 1.17 times their covalent radii and 0.7 Å of both atoms' shortest: Ti–O 11.4 per nm² at 1.97 Å, N–W 2.8 per nm² at 2.18 Å, N–Ca 2.8 per nm² at 2.41 Å", "structure": {"cell_A": [[5.925, 0.0, 0.0], [0.0, 5.925, 0.0], [0.0, 0.0, 44.8]], "symbols": "O Ba Ba O Ca W O O O O O Ba Ba O Ca W O O O O O Ba Ba O Ca W O O O O O Ba Ba O Ca W O O O O O Ba Ba O Ca W O O O O Al N Ti N Al N Ti N Al N Ti N Al N Ti N Al N Ti N Al N Ti N Al N Ti N Al N Ti N Al N Ti N Al N Ti N Al N Ti N Al N Ti N", "substrate_atoms": 50, "positions_from_the_learned_potential_A": [[0.26, 5.59, 6.59], [2.76, 5.88, 6.89], [5.88, 3.11, 6.88], [2.94, 3.07, 6.95], [5.88, 0.01, 8.82], [2.94, 2.95, 8.86], [4.49, 4.11, 8.93], [1.4, 1.8, 8.81], [1.78, 4.49, 8.98], [4.09, 1.41, 8.8], [2.96, 2.87, 10.79], [0.01, 2.97, 11.01], [2.97, 0.01, 11.01], [5.92, 0.01, 11.15], [2.96, 2.96, 13.07], [0.0, 0.0, 13.07], [1.4, 1.32, 13.07], [4.53, 4.61, 13.07], [4.61, 1.4, 13.07], [1.32, 4.53, 13.07], [0.0, 0.0, 14.99], [2.96, 0.0, 15.17], [0.0, 2.96, 15.17], [2.96, 2.96, 15.34], [0.0, 0.0, 17.26], [2.96, 2.96, 17.26], [4.36, 4.28, 17.26], [1.57, 1.64, 17.26], [1.64, 4.36, 17.26], [4.28, 1.57, 17.26], [2.96, 2.96, 19.18], [0.0, 2.96, 19.36], [2.96, 0.0, 19.36], [0.0, 0.0, 19.53], [2.96, 2.96, 21.5], [5.92, 0.0, 21.42], [1.44, 1.27, 21.46], [4.48, 4.66, 21.48], [4.66, 1.45, 21.46], [1.26, 4.48, 21.48], [5.92, 0.02, 23.34], [2.96, 5.92, 23.57], [5.92, 2.95, 23.58], [2.97, 2.95, 23.83], [0.0, 5.92, 25.46], [2.96, 2.96, 25.81], [4.37, 4.35, 25.71], [1.56, 1.55, 25.72], [1.56, 4.36, 25.71], [4.36, 1.55, 25.72], [2.97, 2.95, 38.12], [4.44, 1.46, 38.21], [4.45, 1.46, 36.07], [2.97, 2.95, 36.06], [2.97, 2.95, 34.0], [4.45, 1.46, 34.0], [4.45, 1.46, 31.93], [2.97, 2.95, 31.96], [2.97, 2.95, 29.9], [4.45, 1.46, 29.91], [4.42, 1.49, 27.71], [2.96, 2.95, 27.96], [0.0, 2.95, 38.12], [1.48, 1.46, 38.21], [1.48, 1.46, 36.07], [0.0, 2.95, 36.06], [0.0, 2.95, 34.0], [1.49, 1.46, 34.0], [1.48, 1.46, 31.93], [0.0, 2.95, 31.96], [0.0, 2.95, 29.86], [1.48, 1.46, 29.91], [1.5, 1.49, 27.71], [0.0, 2.95, 27.92], [2.97, 5.91, 38.12], [4.44, 4.43, 38.21], [4.45, 4.43, 36.07], [2.97, 5.91, 36.06], [2.97, 5.91, 34.0], [4.45, 4.43, 34.0], [4.45, 4.43, 31.93], [2.97, 5.91, 31.96], [2.97, 5.91, 29.86], [4.45, 4.43, 29.91], [4.42, 4.41, 27.71], [2.96, 5.91, 27.92], [0.0, 5.91, 38.12], [1.48, 4.43, 38.21], [1.48, 4.43, 36.07], [0.0, 5.91, 36.06], [0.0, 5.91, 34.0], [1.49, 4.43, 34.0], [1.48, 4.43, 31.93], [0.0, 5.91, 31.96], [0.0, 5.91, 29.83], [1.48, 4.43, 29.91], [1.5, 4.41, 27.71], [0.0, 5.91, 27.88]], "relaxed_positions_A": [[0.26, 5.59, 6.59], [2.76, 5.88, 6.89], [5.88, 3.11, 6.88], [2.94, 3.07, 6.95], [5.88, 0.01, 8.82], [2.94, 2.95, 8.86], [4.49, 4.11, 8.93], [1.4, 1.8, 8.81], [1.78, 4.49, 8.98], [4.09, 1.41, 8.8], [2.96, 2.87, 10.79], [0.01, 2.97, 11.01], [2.97, 0.01, 11.01], [5.92, 0.01, 11.15], [2.96, 2.96, 13.07], [0.0, 0.0, 13.07], [1.4, 1.32, 13.07], [4.53, 4.61, 13.07], [4.61, 1.4, 13.07], [1.32, 4.53, 13.07], [0.0, 0.0, 14.99], [2.96, 0.0, 15.17], [0.0, 2.96, 15.17], [2.96, 2.96, 15.34], [0.0, 0.0, 17.26], [2.96, 2.96, 17.26], [4.36, 4.28, 17.26], [1.57, 1.64, 17.26], [1.64, 4.36, 17.26], [4.28, 1.57, 17.26], [2.96, 2.96, 19.18], [0.0, 2.96, 19.36], [2.96, 0.0, 19.36], [0.0, 0.0, 19.53], [2.96, 2.96, 21.52], [5.92, -0.0, 21.43], [1.51, 1.19, 21.46], [4.41, 4.73, 21.46], [4.73, 1.51, 21.46], [1.19, 4.41, 21.46], [5.92, 0.0, 23.35], [2.96, 5.92, 23.59], [5.92, 2.96, 23.59], [2.96, 2.96, 23.81], [0.0, 5.92, 25.49], [2.96, 2.96, 25.83], [4.37, 4.36, 25.71], [1.55, 1.55, 25.71], [1.56, 4.36, 25.71], [4.36, 1.54, 25.71], [2.96, 2.96, 38.21], [4.44, 1.47, 38.29], [4.44, 1.47, 36.16], [2.96, 2.95, 36.15], [2.96, 2.95, 34.09], [4.44, 1.47, 34.09], [4.45, 1.46, 31.99], [2.96, 2.95, 32.04], [2.96, 2.95, 29.93], [4.45, 1.47, 29.98], [4.4, 1.52, 27.68], [2.96, 2.95, 28.01], [0.0, 2.96, 38.21], [1.48, 1.47, 38.29], [1.48, 1.47, 36.16], [0.0, 2.95, 36.15], [0.0, 2.95, 34.09], [1.48, 1.47, 34.09], [1.47, 1.46, 31.99], [0.0, 2.95, 32.04], [0.0, 2.95, 29.88], [1.48, 1.47, 29.98], [1.52, 1.52, 27.68], [0.0, 2.95, 27.96], [2.96, 5.92, 38.21], [4.44, 4.44, 38.29], [4.44, 4.43, 36.16], [2.96, 5.92, 36.15], [2.96, 5.92, 34.09], [4.44, 4.43, 34.09], [4.45, 4.44, 31.99], [2.96, 5.92, 32.04], [2.96, 5.92, 29.88], [4.45, 4.44, 29.98], [4.4, 4.39, 27.68], [2.96, 5.92, 27.96], [0.0, 5.92, 38.21], [1.48, 4.44, 38.29], [1.48, 4.43, 36.16], [0.0, 5.92, 36.15], [0.0, 5.92, 34.09], [1.48, 4.43, 34.09], [1.47, 4.44, 31.99], [0.0, 5.92, 32.06], [0.0, 5.92, 29.82], [1.48, 4.44, 29.98], [1.53, 4.39, 27.68], [0.0, 5.92, 27.89]], "largest_force_eV_per_A": 0.013}, "run_times": ["structure search with the learned potential PET-MAD and D3 (98 atoms): 333 s on 16 vCPUs (AMD EPYC).", "r²SCAN+rVV10 potentials and edges of a bulk crystal in our DFT code (10 atoms): 16 s on 16 vCPUs (Intel Xeon).", "HSE06 band edges of a bulk crystal in our DFT code (10 atoms): 11 s on 16 vCPUs (AMD EPYC).", "r²SCAN+rVV10 relaxation of a slab in our DFT code, 7 runs (48 to 98 atoms): 50 to 550 s each on 16 vCPUs (AMD EPYC, Intel Xeon).", "r²SCAN+rVV10 single point of a slab in our DFT code, 7 runs (48 to 98 atoms): 22 to 415 s each on 16 vCPUs (Intel Xeon)."]}